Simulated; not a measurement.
{"material": "amorphous Ge₁₁Si₁₀Te₇₉", "family": "chalcogenide glasses", "design": {"Ge": 11, "As": 0, "Sb": 0, "Si": 10, "Ga": 0, "chalcogens": {"Te": 100}}, "nominal_atomic_percent": {"Ge": 11, "Si": 10, "Te": 79.0}, "method": "One small cell of this glass, which a learned potential quenched from the melt. r²SCAN-D3 in the DFT code relaxed the atoms without spin, in a cell whose volume the potential had set, and HSE06 was run on the result. A gap lies between a cell's highest filled and lowest empty levels at Γ. The gap without tail states leaves about four orbitals per hundred atoms out of each band. The formation energy is from the elements' crystals, with no correction. The quench is many orders of magnitude faster than any real melt's, and the glass has no hydrogen or pores, so a deposited film may be denser or lighter. This composition may crystallise or unmix when it is really melted. In tests r²SCAN-D3 lowered the potential's resting cells by 20 to 75 meV/atom, so the potential's structures are approximate.", "check_against_measurements": "None of these values has been checked against measurements.", "atoms_in_the_cell": {"Ge": 9, "Si": 8, "Te": 64}, "shows_crystalline_order": false, "formation_energy_ev_per_atom": 0.056, "r2scan_gap_ev": 0.538, "r2scan_gap_without_tail_states_ev": 1.074, "hse06_gap_ev": 0.801, "hse06_gap_without_tail_states_ev": 1.418, "relaxation": {"converged": true, "steps": 32, "energy_change_ev": -3.129, "largest_force_left_ev_per_angstrom": 0.068}, "structure_from_the_learned_potential": {"cubic_cell_side_angstrom": 14.307, "positions_angstrom": {"Ge": [[1.548, 5.747, 10.956], [2.971, 11.077, 12.343], [0.615, 13.077, 0.339], [4.146, 13.635, 2.069], [6.963, 11.944, 13.105], [2.645, 9.396, 4.737], [11.061, 11.914, 13.998], [0.472, 11.275, 6.451], [12.415, 7.608, 3.864]], "Si": [[10.515, 7.089, 12.364], [2.991, 3.88, 8.363], [1.124, 1.106, 2.6], [9.193, 6.114, 5.099], [11.532, 1.781, 4.925], [5.878, 11.232, 5.882], [7.221, 6.186, 13.76], [10.382, 4.251, 13.652]], "Te": [[7.514, 11.709, 1.355], [0.733, 10.946, 3.874], [1.355, 7.579, 12.784], [11.722, 8.466, 10.644], [4.41, 2.384, 9.853], [4.664, 13.053, 7.157], [13.13, 7.671, 6.363], [1.256, 9.635, 10.961], [9.842, 13.238, 1.57], [2.38, 0.822, 0.373], [12.27, 9.778, 0.539], [9.359, 11.629, 11.999], [6.936, 13.768, 8.61], [9.633, 4.895, 11.234], [0.18, 7.395, 2.25], [2.354, 3.558, 12.147], [13.746, 2.832, 5.56], [2.396, 9.725, 7.31], [7.172, 0.44, 4.639], [2.97, 13.404, 11.153], [8.86, 8.631, 5.13], [0.447, 12.997, 9.759], [12.338, 10.289, 6.891], [2.795, 0.255, 4.251], [6.661, 2.249, 8.213], [0.634, 2.907, 8.84], [2.146, 10.971, 0.532], [6.156, 9.32, 7.528], [11.697, 13.584, 5.295], [8.197, 10.67, 8.876], [9.528, 8.124, 8.981], [6.177, 1.142, 2.194], [5.366, 10.03, 12.252], [9.407, 0.912, 10.564], [8.4, 4.471, 0.919], [4.401, 4.436, 1.388], [10.761, 9.425, 2.975], [12.046, 6.107, 14.115], [3.651, 3.671, 5.941], [13.447, 13.847, 2.403], [2.254, 6.923, 4.02], [13.116, 13.029, 12.755], [9.67, 2.528, 6.532], [11.652, 2.097, 13.781], [8.104, 12.103, 5.03], [6.74, 5.203, 11.52], [0.339, 3.463, 2.984], [11.104, 5.337, 3.64], [8.149, 1.338, 13.078], [8.582, 8.314, 13.424], [11.744, 12.006, 9.431], [10.737, 14.098, 7.911], [5.377, 5.841, 6.204], [10.591, 2.251, 2.667], [11.96, 1.904, 11.007], [5.815, 14.233, 12.496], [4.854, 10.379, 3.73], [5.157, 6.977, 0.66], [1.808, 4.716, 0.353], [9.664, 5.25, 7.437], [13.682, 5.273, 9.605], [0.941, 13.763, 7.163], [3.288, 6.281, 9.082], [7.072, 5.077, 4.132]]}}, "structure_relaxed_by_dft": {"cubic_cell_side_angstrom": 14.307, "positions_angstrom": {"Ge": [[1.515, 5.928, 11.11], [3.072, 11.151, 12.304], [0.565, 12.828, 0.445], [4.043, 13.384, 2.231], [7.116, 11.777, 13.222], [2.725, 9.068, 4.73], [10.902, 12.226, 14.197], [0.782, 11.174, 6.448], [12.525, 7.689, 3.921]], "Si": [[10.791, 7.182, 12.345], [3.182, 4.009, 8.635], [1.002, 0.963, 2.786], [9.1, 6.379, 4.958], [10.975, 1.973, 4.561], [5.971, 10.748, 6.256], [7.406, 6.343, 13.284], [10.497, 4.166, 13.506]], "Te": [[7.567, 11.148, 1.371], [0.894, 10.681, 3.872], [1.356, 7.794, 12.885], [12.12, 8.715, 10.835], [4.229, 2.345, 10.245], [4.707, 11.866, 8.141], [13.354, 7.496, 6.321], [1.33, 9.759, 10.916], [9.021, 13.553, 1.556], [2.204, 0.663, 0.531], [12.108, 10.011, 0.82], [9.406, 11.974, 11.906], [6.903, 13.383, 8.983], [9.997, 5.042, 11.042], [0.178, 7.373, 2.205], [1.502, 3.524, 12.17], [13.135, 2.977, 5.405], [2.565, 9.401, 7.315], [6.516, 0.097, 5.224], [2.956, 13.496, 11.242], [9.151, 8.894, 5.356], [0.362, 13.093, 9.822], [12.776, 10.173, 7.305], [2.839, 0.336, 4.394], [6.144, 1.64, 8.342], [0.728, 3.336, 8.859], [2.247, 10.781, 0.491], [6.883, 8.642, 7.457], [11.075, 13.791, 5.061], [8.098, 9.985, 9.695], [10.301, 8.512, 8.74], [6.329, 0.666, 2.5], [5.474, 9.982, 12.13], [9.012, 1.771, 10.186], [8.326, 4.507, 0.513], [4.671, 4.373, 0.789], [11.369, 10.056, 3.516], [12.323, 5.864, 13.866], [3.857, 3.671, 6.216], [13.475, 13.499, 2.578], [2.282, 6.649, 3.836], [13.125, 12.926, 12.799], [8.983, 2.741, 6.029], [11.557, 1.87, 13.612], [7.949, 12.046, 5.327], [7.258, 5.639, 10.87], [0.072, 3.319, 2.982], [10.763, 5.947, 3.116], [7.719, 1.797, 12.648], [8.924, 8.324, 13.58], [11.782, 12.404, 9.098], [10.794, 0.253, 7.725], [5.038, 6.185, 5.828], [10.217, 2.161, 2.214], [11.838, 1.868, 10.846], [5.877, 14.077, 12.861], [5.056, 10.0, 4.047], [5.181, 6.999, 14.207], [1.985, 4.66, 0.361], [9.67, 5.179, 7.115], [13.802, 5.765, 9.476], [1.169, 13.645, 7.202], [3.605, 6.328, 9.518], [6.908, 5.711, 3.848]]}}, "run_times": ["a learned potential's quench at 0.5 K/ps in LAMMPS, 4 melts to a run, 4 runs (400 atoms): 4,517 to 6,653 s each on 4 vCPUs (AMD EPYC, Intel Xeon).", "a learned potential's quench of 6 small cells in LAMMPS (81 atoms): 296 s on 4 vCPUs (AMD EPYC).", "r²SCAN-D3 relaxation, 6 runs (81 atoms): 130 to 571 s each on 16 vCPUs (AMD EPYC).", "r²SCAN-D3 single point, 6 runs (81 atoms): 11 to 19 s each on 16 vCPUs (AMD EPYC).", "HSE06 single point, 6 runs (81 atoms): 30 to 62 s each on 16 vCPUs (AMD EPYC, Intel Xeon)."]}